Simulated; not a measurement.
{"formula": "Cu3MnCr8Se16", "space_group": "R3m", "property": "Bader charges", "method": {"name": "r²SCAN, with Bader's analysis of the density", "program": "our DFT code", "known_error": "In our tests on over 100 crystals, our DFT code's and VASP's mean charges of an element differed by 0.01 e in the median, and by about 0.3 e at most, in perchlorates, where our DFT code's match a calculation with all the electrons."}, "notes": ["Sites are numbered by element in the order of the structure's list, and are given only where an element's atoms differ by 0.05 e or more.", "A Bader charge is not an oxidation state: in a salt it's usually smaller, and in an alloy it also counts how the atoms share the space.", "Our own script averages the atoms' charges, and gives any maximum of the density on a bond between two like atoms of a non-metal or metalloid to those atoms.", "Electrons between the atoms, as in an electride, count as an atom's unless the density has a maximum there.", "The remaining notes are on the crystal's structure and ground state.", "Without a U, r²SCAN can turn an insulating sulfide or selenide with moments into a metal, as r²SCAN did GaV₄S₈ in our tests, though most such metals had no gap in HSE06 either.", "r²SCAN can give a metal moments that are too large, or that the real one lacks, and can choose the wrong order."], "structure": {"cell": {"a": 7.382, "c": 36.198}, "sites": [["Cu", "3a", 0, 0, 0], ["Cu", "3a", 0, 0, 0.1251], ["Cu", "3a", 0, 0, 0.5004], ["Mn", "3a", 0, 0, 0.6255], ["Cr", "3a", 0, 0, 0.3142], ["Cr", "3a", 0, 0, 0.8119], ["Cr", "9b", 0.1651, 0.8349, 0.3971], ["Cr", "9b", 0.165, 0.835, 0.8946], ["Se", "3a", 0, 0, 0.1908], ["Se", "3a", 0, 0, 0.4347], ["Se", "3a", 0, 0, 0.6933], ["Se", "3a", 0, 0, 0.9335], ["Se", "9b", 0.1531, 0.8469, 0.2691], ["Se", "9b", 0.1576, 0.8424, 0.7699], ["Se", "9b", 0.1763, 0.8237, 0.0228], ["Se", "9b", 0.1765, 0.8235, 0.5215]], "relaxed_in": "r²SCAN", "starting_structure": "a guess, made by putting other elements into another crystal's structure, and relaxing or resizing it with learned potentials"}, "values": {"mean_charges_e": {"Cu": 0.5, "Mn": 1.14, "Cr": 1.25, "Se": -0.79}, "charges_of_unlike_sites_e": {"Se1": -0.76, "Se2": -0.76, "Se3": -0.86, "Se4": -0.78, "Se5": -0.86, "Se6": -0.75, "Se7": -0.77, "Se8": -0.76}, "mean_basin_volumes_Å3": {"Cu": 15.0, "Mn": 14.5, "Cr": 10.6, "Se": 26.5}}, "ground_state": {"method": "r²SCAN", "program": "our DFT code", "energy_above_hull_meV_per_atom": 2, "magnetic_order": "ferromagnetic"}, "notes_on_the_results": {"notes": ["The remaining notes are on the crystal's structure and ground state.", "The ground state's Fermi level lies about 0.6 eV below a gap of about 0.5 eV, with 3 holes between them for every 28 atoms."]}, "run_times": {"this_property": ["Our DFT code, r²SCAN single point with Bader charges (28 atoms, 196 k-points, spin-polarised): 4.1 min on 16 vCPUs (AMD EPYC)."]}}